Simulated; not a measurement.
{"material": "Cmcm MgTi₂O₅(001) on Fm-3m PbS(111)", "family": "junctions of semiconductors and insulators", "design": {"substrate": "PbS", "film": "MgTi2O5", "fit": 1}, "method": "One abrupt interface between two stoichiometric slabs in vacuum, at 0 K, with the film strained to the substrate. Indices are on the axes of each space group's standard setting. Each crystal was relaxed beforehand in r²SCAN+rVV10 in VASP. The learned potential PET-MAD ranked its faces and endings, and with D3 chose the arrangement, and but for magnetic metals and some other magnets set the film's thinning and inner displacements and each slab's far face, which DFT holds as they are. r²SCAN+rVV10 in our DFT code (PAW, 480 eV, dipole correction) relaxed up to 6 Å on each side of the interface, and the same atoms of each slab alone, for up to three pairs of endings. The values are those of the pair with the highest work of separation less the cost of its two cuts, which is the potential's less what the bare slabs gain in DFT. Band edges are those of the unstrained bulk crystals in HSE06, plus any spin–orbit shift, lined up by the atoms' potentials in each slab's middle, and followed to the interface along any field there. The spin–orbit shifts of PbS are HSE06's own, on that build. They're how far the whole zone's edges move, against the mean potential, when the coupling is turned on.", "check_against_measurements": {"summary": "The valence offsets were compared with published measurements on 103 pairs, whatever face was measured, and the conduction offsets on 40, many of them derived from measured gaps. They were 0.91 and 0.93 eV off (root mean square). Half of the valence offsets were within 0.38 eV, but 19 missed by over 1 eV, and the worst by 3.9 eV. Sorted afterwards, those with a face that is said to be made neutral by a partly filled plane, or with a warning of a field, did no better than predicting no change, and those with a gap of over 6 eV were about 1.2 eV off. The work and the dipole are unchecked. About a fifth of the library was added after this comparison: most of its magnets, ordered alloys and semimetals, every crystal of over 24 atoms, and those with Pr, Nd or a noble gas.", "properties": {"valence offset": {"bar": "missed, with a mean error in a change of 0.92 eV, against a bar of 0.35 and 1.76 for predicting no change", "least_change_taken_as_resolved": "0.95 eV"}, "conduction offset": {"bar": "missed, with a mean error in a change of 0.70 eV, against a bar of 0.35 and 1.42 for predicting no change", "least_change_taken_as_resolved": "0.95 eV"}}}, "known_limit": "Our DFT code often warns that a k-mesh, which is shifted off Γ, lacks the crystal's symmetry. For 107 bulk crystals with that warning, the HSE06 gaps were within 0.1 eV of VASP's. Its effect on the slabs is untested.", "warnings": ["Nothing tests how far the two crystals would react in time, or whether this interface could be grown. Other faces, endings or oxygen contents can give very different values."], "caution": "Some of these results are doubtful; see the notes after them.", "substrate": {"formula": "PbS", "space_group": "Fm-3m", "lattice_lengths_A": [5.944, 5.944, 5.944], "face": "(111)", "cells_in_the_ending": 2, "outer_planes_before_relaxing": "Pb, S₂ at 1.7 Å", "on_the_relaxed_bare_face": "each element's outermost atom lies at a depth of 0.0 Å for Pb and 1.3 Å for S", "hse06_gap_eV": 0.3, "r2scan_rvv10_gap_without_spin_orbit_coupling_eV": 0.59, "spin_orbit_coupling_included": true, "bare_ionisation_energy_eV": 4.01, "bare_electron_affinity_eV": 3.7}, "film": {"formula": "MgTi2O5", "space_group": "Cmcm", "lattice_lengths_A": [3.732, 9.705, 9.969], "face": "(001)", "cells_in_the_ending": 1, "outer_planes_before_relaxing": "MgO, O at 1.4 Å, TiO at 1.8 Å", "on_the_relaxed_bare_face": "each element's outermost atom lies at a depth of 0.0 Å for O, 0.1 Å for Mg and 1.7 Å for Ti", "note": "The lattice lengths are the unstrained crystal's, and the bare levels the strained film's.", "hse06_gap_eV": 4.45, "r2scan_rvv10_gap_without_spin_orbit_coupling_eV": 3.23, "spin_orbit_coupling_included": false, "bare_ionisation_energy_eV": 6.11, "bare_electron_affinity_eV": 1.66}, "fit": "5 cells of MgTi₂O₅(001) on 6 of PbS(111), with [310] along [1-21], in 91.8 Å² and 244 atoms; the film is strained by +4.5% and −3.0% in the plane and −0.5% along its normal", "values": {"valence_offset_eV": -2.63, "conduction_offset_eV": 1.52, "work_of_separation_J_per_m2": 0.48, "shortest_distance_across_A": 2.48, "interface_dipole_eV": -0.52, "alignment": "straddling (type I), with the lower conduction edge in PbS and the higher valence edge in PbS"}, "standard_errors": {}, "definitions": {"valence_offset_eV": "The film's valence edge less the substrate's.", "conduction_offset_eV": "The film's conduction edge less the substrate's.", "work_of_separation_J_per_m2": "The energy to part the interface into two relaxed slabs, with the film still strained.", "shortest_distance_across_A": "The shortest distance between an atom of the substrate and one of the film.", "interface_dipole_eV": "How far joining raises the film's levels against the substrate's, from where a common vacuum level puts them."}, "search": ["the learned potential PET-MAD, with D3's dispersion, relaxed 32 placings of 2 pairs of endings, and has a work of separation of 0.51 J/m² for this one", "PbS(111) is made neutral by a partly filled outer plane, and ends, before relaxing and in 2 cells of its face, in Pb, S₂ at 1.7 Å", "MgTi₂O₅ ends, before relaxing and in one cell of its face, in MgO, O at 1.4 Å, TiO at 1.8 Å"], "other_endings": ["in the same DFT with MgTi₂O₅ ending in O, TiO at 0.5 Å, TiO at 1.8 Å, O at 2.3 Å, which ranks 0.19 J/m² behind: valence offset −3.72 eV, conduction offset +0.43 eV, dipole +0.33 eV and work of separation 0.29 J/m², with a bare ionisation energy of 8.05 eV for MgTi₂O₅ and O–Pb nearest across (its joined cell's furthest atom, of Pb, moved 0.57 Å; less sure, for charge in r²SCAN's own bands)"], "bonding": "shortest distance across 2.48 Å (Mg–S, the film's atom first); contacts within 1.17 times their covalent radii and 0.7 Å of both atoms' shortest: Mg–S 4.4 per nm² at 2.48–2.79 Å, Mg–Pb 6.5 per nm² at 2.93–3.19 Å", "structure": {"cell_A": [[0.0, 7.28, 0.0], [-12.61, 0.0, 0.0], [0.0, 0.0, 57.6]], "symbols": "Pb S S Pb Pb S S Pb Pb S S Pb Pb S S Pb Pb S S Pb Pb S S Pb Pb S S Pb Pb S S Pb Pb S S Pb Pb S S Pb Pb S S Pb Pb S S Pb Pb S S Pb Pb S S Pb Pb S S Pb Pb S S Pb Pb S S Pb Pb S S Pb Pb S S Pb Pb S S Pb Pb S S Pb O Ti O O Ti O Mg O O Ti O O Ti O Mg O O Ti O O Ti O Mg O O Ti O O Ti O Mg O O Ti O O Ti O Mg O O Ti O O Ti O Mg O O Ti O O Ti O Mg O O Ti O O Ti O Mg O O Ti O O Ti O Mg O O Ti O O Ti O Mg O O Ti O O Ti O Mg O O Ti O O Ti O Mg O O Ti O O Ti O Mg O O Ti O O Ti O Mg O O Ti O O Ti O Mg O O Ti O O Ti O Mg O O Ti O O Ti O Mg O O Ti O O Ti O Mg O O Ti O O Ti O Mg O O Ti O O Ti O Mg O", "substrate_atoms": 84, "positions_from_the_learned_potential_A": [[-6.3, 6.24, 7.17], [-8.41, 5.03, 8.48], [-6.31, 1.09, 8.69], [-8.41, 0.05, 10.32], [-6.3, 3.64, 10.33], [-6.31, 5.99, 12.09], [-8.41, 2.51, 12.0], [-6.3, 1.21, 13.77], [-8.41, 4.85, 13.77], [-8.41, 0.0, 15.49], [-6.3, 3.64, 15.49], [-8.41, 2.43, 17.21], [-6.3, 6.07, 17.21], [-6.3, 1.21, 18.92], [-8.41, 4.85, 18.92], [-6.3, 3.64, 20.64], [-8.41, 0.0, 20.64], [-8.41, 2.43, 22.35], [-6.3, 6.07, 22.35], [-8.41, 4.85, 24.07], [-6.3, 1.21, 24.07], [-6.4, 3.79, 25.85], [-8.45, 0.01, 25.89], [-6.23, 6.08, 27.35], [-8.49, 2.52, 27.79], [-8.59, 4.99, 29.38], [-6.08, 2.1, 29.65], [-6.22, 4.68, 30.69], [-2.1, 6.24, 7.17], [-4.2, 5.03, 8.48], [-2.11, 1.09, 8.69], [-4.21, 0.05, 10.32], [-2.1, 3.64, 10.33], [-2.1, 5.99, 12.09], [-4.2, 2.51, 12.0], [-2.1, 1.21, 13.77], [-4.2, 4.85, 13.77], [-4.2, 0.0, 15.49], [-2.1, 3.64, 15.49], [-4.2, 2.43, 17.21], [-2.1, 6.07, 17.21], [-2.1, 1.21, 18.92], [-4.2, 4.85, 18.92], [-2.1, 3.64, 20.64], [-4.2, 0.0, 20.64], [-4.2, 2.43, 22.35], [-2.1, 6.07, 22.35], [-4.2, 4.85, 24.07], [-2.1, 1.21, 24.07], [-2.11, 3.59, 25.68], [-4.24, 7.18, 25.72], [-1.94, 5.94, 27.61], [-4.15, 2.43, 27.31], [-4.02, 4.79, 28.97], [-2.19, 1.04, 28.92], [-3.53, 2.49, 30.73], [-10.5, 6.24, 7.17], [-12.61, 5.03, 8.48], [-10.51, 1.09, 8.69], [-0.0, 0.05, 10.32], [-10.5, 3.64, 10.33], [-10.51, 5.99, 12.09], [-12.61, 2.51, 12.0], [-10.51, 1.21, 13.77], [-12.61, 4.85, 13.77], [0.0, 0.0, 15.49], [-10.51, 3.64, 15.49], [0.0, 2.43, 17.21], [-10.51, 6.07, 17.21], [-10.51, 1.21, 18.92], [-12.61, 4.85, 18.92], [-10.51, 3.64, 20.64], [0.0, 0.0, 20.64], [0.0, 2.43, 22.35], [-10.51, 6.07, 22.35], [0.0, 4.85, 24.07], [-10.51, 1.21, 24.07], [-10.41, 3.69, 25.9], [-12.54, 0.0, 25.68], [-10.51, 6.16, 27.52], [-0.06, 2.36, 27.73], [-0.33, 4.51, 29.62], [-10.6, 1.23, 29.39], [-10.8, 3.56, 30.81], [-12.49, 4.49, 50.43], [-3.6, 4.0, 49.76], [-1.96, 2.87, 49.88], [-2.21, 5.15, 48.7], [-0.68, 3.95, 48.77], [-4.24, 3.54, 48.14], [-3.04, 4.46, 46.8], [-1.21, 3.49, 46.85], [-4.26, 3.63, 45.49], [-0.58, 4.0, 45.02], [-2.21, 5.17, 44.98], [-1.93, 2.94, 43.73], [-3.56, 4.11, 43.7], [-12.48, 4.48, 43.22], [-1.07, 3.65, 41.88], [-2.92, 4.61, 41.88], [-12.49, 4.49, 40.53], [-3.56, 4.11, 40.06], [-1.93, 2.94, 40.02], [-2.21, 5.17, 38.77], [-0.58, 4.0, 38.74], [-4.27, 3.63, 38.26], [-3.07, 4.44, 36.9], [-1.23, 3.49, 36.91], [-4.26, 3.54, 35.54], [-0.58, 4.04, 35.12], [-2.19, 5.18, 35.06], [-1.93, 2.94, 33.83], [-3.54, 4.05, 33.78], [-12.47, 4.54, 33.28], [-1.09, 3.75, 32.05], [-2.87, 4.64, 32.08], [-2.4, 0.12, 50.43], [-6.12, 6.91, 49.76], [-4.48, 5.78, 49.88], [-4.73, 0.78, 48.7], [-3.2, 6.86, 48.77], [-6.76, 6.45, 48.14], [-5.56, 0.09, 46.8], [-3.74, 6.4, 46.85], [-6.79, 6.54, 45.49], [-3.1, 6.91, 45.02], [-4.73, 0.81, 44.98], [-4.45, 5.85, 43.73], [-6.08, 7.03, 43.7], [-2.4, 0.11, 43.22], [-3.6, 6.56, 41.88], [-5.44, 0.24, 41.88], [-2.4, 0.12, 40.53], [-6.08, 7.03, 40.06], [-4.45, 5.85, 40.02], [-4.74, 0.81, 38.77], [-3.1, 6.91, 38.74], [-6.79, 6.54, 38.26], [-5.57, 0.06, 36.92], [-3.73, 6.41, 36.9], [-6.74, 6.45, 35.59], [-3.06, 6.94, 35.11], [-4.72, 0.8, 35.05], [-4.42, 5.79, 33.89], [-5.97, 6.96, 33.79], [-2.38, 0.19, 33.2], [-3.6, 6.45, 32.11], [-5.28, 0.2, 32.12], [-7.44, 5.95, 50.43], [-11.17, 5.46, 49.76], [-9.53, 4.33, 49.88], [-9.78, 6.61, 48.7], [-8.24, 5.41, 48.77], [-11.8, 4.99, 48.14], [-10.6, 5.92, 46.8], [-8.78, 4.95, 46.85], [-11.83, 5.08, 45.49], [-8.15, 5.46, 45.02], [-9.78, 6.63, 44.98], [-9.49, 4.39, 43.73], [-11.13, 5.57, 43.7], [-7.44, 5.94, 43.22], [-8.64, 5.11, 41.88], [-10.48, 6.06, 41.88], [-7.44, 5.94, 40.53], [-11.13, 5.57, 40.06], [-9.49, 4.39, 40.02], [-9.78, 6.63, 38.77], [-8.15, 5.46, 38.74], [-11.83, 5.08, 38.26], [-10.63, 5.92, 36.92], [-8.79, 4.95, 36.91], [-11.83, 5.08, 35.6], [-8.15, 5.47, 35.13], [-9.76, 6.66, 35.07], [-9.51, 4.39, 33.91], [-11.08, 5.61, 33.8], [-7.42, 5.97, 33.26], [-8.75, 5.14, 32.17], [-10.44, 6.1, 32.1], [-4.92, 3.04, 50.43], [-8.64, 2.54, 49.76], [-7.01, 1.41, 49.88], [-7.25, 3.7, 48.7], [-5.72, 2.49, 48.77], [-9.28, 2.08, 48.14], [-8.08, 3.0, 46.8], [-6.26, 2.03, 46.85], [-9.31, 2.17, 45.49], [-5.62, 2.54, 45.02], [-7.26, 3.72, 44.98], [-6.97, 1.48, 43.73], [-8.61, 2.66, 43.7], [-4.92, 3.03, 43.22], [-6.12, 2.2, 41.88], [-7.96, 3.15, 41.88], [-4.92, 3.03, 40.53], [-8.6, 2.66, 40.06], [-6.97, 1.48, 40.02], [-7.26, 3.72, 38.77], [-5.62, 2.54, 38.74], [-9.31, 2.17, 38.26], [-8.12, 2.98, 36.91], [-6.27, 2.02, 36.9], [-9.31, 2.14, 35.55], [-5.68, 2.52, 35.11], [-7.24, 3.71, 35.07], [-7.0, 1.42, 33.89], [-8.58, 2.65, 33.77], [-4.95, 3.03, 33.15], [-6.32, 1.92, 32.09], [-7.85, 3.29, 32.14], [-9.97, 1.58, 50.43], [-1.08, 1.09, 49.76], [-12.05, 7.24, 49.88], [-12.3, 2.24, 48.7], [-10.77, 1.04, 48.77], [-1.72, 0.62, 48.14], [-0.51, 1.55, 46.8], [-11.3, 0.58, 46.85], [-1.74, 0.72, 45.49], [-10.67, 1.09, 45.02], [-12.3, 2.26, 44.98], [-12.01, 0.02, 43.73], [-1.04, 1.2, 43.7], [-9.96, 1.57, 43.22], [-11.16, 0.74, 41.88], [-0.39, 1.7, 41.88], [-9.96, 1.58, 40.53], [-1.04, 1.2, 40.06], [-12.01, 0.02, 40.02], [-12.3, 2.26, 38.77], [-10.67, 1.09, 38.74], [-1.74, 0.71, 38.26], [-0.55, 1.54, 36.91], [-11.31, 0.59, 36.9], [-1.7, 0.69, 35.54], [-10.7, 1.13, 35.1], [-12.29, 2.29, 35.05], [-12.01, 0.04, 33.84], [-0.96, 1.24, 33.68], [-9.99, 1.64, 33.2], [-11.21, 0.63, 31.97], [-0.23, 1.87, 32.07]], "relaxed_positions_A": [[-6.3, 6.24, 7.17], [-8.41, 5.03, 8.48], [-6.31, 1.09, 8.69], [-8.41, 0.05, 10.32], [-6.3, 3.64, 10.33], [-6.31, 5.99, 12.09], [-8.41, 2.51, 12.0], [-6.3, 1.21, 13.77], [-8.41, 4.85, 13.77], [-8.41, 0.0, 15.49], [-6.3, 3.64, 15.49], [-8.41, 2.43, 17.21], [-6.3, 6.07, 17.21], [-6.3, 1.21, 18.92], [-8.41, 4.85, 18.92], [-6.3, 3.64, 20.64], [-8.41, 0.0, 20.64], [-8.41, 2.43, 22.35], [-6.3, 6.07, 22.35], [-8.41, 4.85, 24.07], [-6.3, 1.21, 24.07], [-6.4, 3.79, 25.85], [-8.45, 0.02, 25.91], [-6.24, 6.08, 27.35], [-8.5, 2.52, 27.75], [-8.63, 5.0, 29.38], [-6.08, 2.08, 29.63], [-6.25, 4.64, 30.64], [-2.1, 6.24, 7.17], [-4.2, 5.03, 8.48], [-2.11, 1.09, 8.69], [-4.21, 0.05, 10.32], [-2.1, 3.64, 10.33], [-2.1, 5.99, 12.09], [-4.2, 2.51, 12.0], [-2.1, 1.21, 13.77], [-4.2, 4.85, 13.77], [-4.2, 0.0, 15.49], [-2.1, 3.64, 15.49], [-4.2, 2.43, 17.21], [-2.1, 6.07, 17.21], [-2.1, 1.21, 18.92], [-4.2, 4.85, 18.92], [-2.1, 3.64, 20.64], [-4.2, 0.0, 20.64], [-4.2, 2.43, 22.35], [-2.1, 6.07, 22.35], [-4.2, 4.85, 24.07], [-2.1, 1.21, 24.07], [-2.11, 3.6, 25.68], [-4.25, 7.18, 25.73], [-1.91, 5.92, 27.6], [-4.15, 2.43, 27.28], [-3.99, 4.8, 28.97], [-2.2, 1.04, 28.89], [-3.52, 2.52, 30.68], [-10.5, 6.24, 7.17], [-12.61, 5.03, 8.48], [-10.51, 1.09, 8.69], [-0.0, 0.05, 10.32], [-10.5, 3.64, 10.33], [-10.51, 5.99, 12.09], [-12.61, 2.51, 12.0], [-10.51, 1.21, 13.77], [-12.61, 4.85, 13.77], [0.0, 0.0, 15.49], [-10.51, 3.64, 15.49], [0.0, 2.43, 17.21], [-10.51, 6.07, 17.21], [-10.51, 1.21, 18.92], [-12.61, 4.85, 18.92], [-10.51, 3.64, 20.64], [0.0, 0.0, 20.64], [0.0, 2.43, 22.35], [-10.51, 6.07, 22.35], [0.0, 4.85, 24.07], [-10.51, 1.21, 24.07], [-10.41, 3.68, 25.89], [-12.55, 0.02, 25.69], [-10.52, 6.16, 27.51], [-0.06, 2.36, 27.71], [-0.34, 4.52, 29.63], [-10.6, 1.22, 29.38], [-10.79, 3.56, 30.79], [-12.49, 4.49, 50.43], [-3.6, 4.0, 49.75], [-1.96, 2.87, 49.88], [-2.21, 5.16, 48.7], [-0.67, 3.95, 48.77], [-4.24, 3.54, 48.13], [-3.03, 4.46, 46.8], [-1.21, 3.49, 46.85], [-4.26, 3.63, 45.49], [-0.58, 4.0, 45.01], [-2.21, 5.18, 44.98], [-1.92, 2.94, 43.73], [-3.56, 4.12, 43.7], [-12.48, 4.49, 43.22], [-1.07, 3.65, 41.87], [-2.91, 4.61, 41.87], [-12.48, 4.49, 40.53], [-3.56, 4.12, 40.05], [-1.92, 2.94, 40.02], [-2.21, 5.18, 38.77], [-0.58, 4.0, 38.74], [-4.26, 3.63, 38.26], [-3.06, 4.45, 36.9], [-1.22, 3.5, 36.92], [-4.26, 3.54, 35.55], [-0.57, 4.04, 35.12], [-2.19, 5.18, 35.07], [-1.93, 2.94, 33.85], [-3.53, 4.06, 33.79], [-12.47, 4.54, 33.29], [-1.09, 3.74, 32.05], [-2.87, 4.64, 32.09], [-2.4, 0.13, 50.43], [-6.12, 6.91, 49.75], [-4.48, 5.78, 49.88], [-4.73, 0.79, 48.7], [-3.2, 6.86, 48.77], [-6.76, 6.45, 48.13], [-5.56, 0.09, 46.8], [-3.73, 6.41, 46.85], [-6.78, 6.54, 45.49], [-3.1, 6.91, 45.01], [-4.73, 0.81, 44.98], [-4.44, 5.85, 43.73], [-6.08, 7.03, 43.7], [-2.39, 0.12, 43.22], [-3.59, 6.57, 41.87], [-5.43, 0.24, 41.87], [-2.4, 0.12, 40.53], [-6.08, 7.03, 40.05], [-4.44, 5.85, 40.02], [-4.73, 0.81, 38.77], [-3.1, 6.91, 38.74], [-6.78, 6.54, 38.26], [-5.56, 0.07, 36.92], [-3.72, 6.42, 36.91], [-6.74, 6.45, 35.6], [-3.06, 6.94, 35.11], [-4.72, 0.8, 35.06], [-4.42, 5.79, 33.9], [-5.97, 6.97, 33.8], [-2.38, 0.18, 33.22], [-3.6, 6.45, 32.11], [-5.29, 0.2, 32.13], [-7.44, 5.95, 50.43], [-11.16, 5.46, 49.75], [-9.53, 4.33, 49.88], [-9.77, 6.61, 48.7], [-8.24, 5.41, 48.77], [-11.8, 4.99, 48.13], [-10.6, 5.92, 46.8], [-8.78, 4.95, 46.85], [-11.83, 5.09, 45.49], [-8.14, 5.46, 45.01], [-9.78, 6.63, 44.98], [-9.49, 4.39, 43.73], [-11.12, 5.57, 43.7], [-7.44, 5.94, 43.22], [-8.64, 5.11, 41.87], [-10.48, 6.07, 41.87], [-7.44, 5.95, 40.53], [-11.12, 5.57, 40.05], [-9.49, 4.4, 40.02], [-9.78, 6.63, 38.77], [-8.14, 5.46, 38.74], [-11.83, 5.09, 38.26], [-10.62, 5.93, 36.92], [-8.78, 4.96, 36.92], [-11.83, 5.07, 35.61], [-8.14, 5.47, 35.13], [-9.76, 6.66, 35.07], [-9.5, 4.39, 33.9], [-11.08, 5.61, 33.8], [-7.42, 5.98, 33.27], [-8.74, 5.15, 32.16], [-10.45, 6.09, 32.11], [-4.92, 3.04, 50.43], [-8.64, 2.55, 49.75], [-7.0, 1.42, 49.88], [-7.25, 3.7, 48.7], [-5.72, 2.5, 48.77], [-9.28, 2.08, 48.13], [-8.08, 3.01, 46.8], [-6.26, 2.04, 46.85], [-9.31, 2.17, 45.49], [-5.62, 2.55, 45.01], [-7.25, 3.72, 44.98], [-6.97, 1.48, 43.73], [-8.6, 2.66, 43.7], [-4.92, 3.03, 43.22], [-6.12, 2.2, 41.87], [-7.96, 3.15, 41.87], [-4.92, 3.03, 40.53], [-8.6, 2.66, 40.05], [-6.97, 1.48, 40.02], [-7.25, 3.72, 38.77], [-5.62, 2.55, 38.74], [-9.31, 2.17, 38.26], [-8.11, 2.99, 36.91], [-6.26, 2.03, 36.91], [-9.3, 2.14, 35.56], [-5.66, 2.53, 35.1], [-7.24, 3.71, 35.07], [-6.99, 1.42, 33.89], [-8.57, 2.65, 33.77], [-4.94, 3.03, 33.17], [-6.31, 1.92, 32.09], [-7.84, 3.28, 32.14], [-9.96, 1.58, 50.43], [-1.08, 1.09, 49.75], [-12.05, 7.24, 49.88], [-12.3, 2.24, 48.7], [-10.76, 1.04, 48.77], [-1.71, 0.63, 48.13], [-0.51, 1.55, 46.8], [-11.3, 0.58, 46.85], [-1.74, 0.72, 45.49], [-10.67, 1.09, 45.01], [-12.3, 2.26, 44.98], [-12.01, 0.03, 43.73], [-1.04, 1.2, 43.7], [-9.96, 1.57, 43.22], [-11.16, 0.74, 41.87], [-0.39, 1.7, 41.87], [-9.96, 1.58, 40.53], [-1.04, 1.2, 40.05], [-12.01, 0.03, 40.02], [-12.3, 2.26, 38.77], [-10.67, 1.09, 38.74], [-1.74, 0.72, 38.26], [-0.54, 1.54, 36.9], [-11.3, 0.61, 36.91], [-1.7, 0.69, 35.55], [-10.69, 1.13, 35.09], [-12.28, 2.29, 35.06], [-12.01, 0.04, 33.85], [-0.96, 1.24, 33.69], [-9.98, 1.63, 33.2], [-11.21, 0.63, 31.96], [-0.23, 1.87, 32.08]], "largest_force_eV_per_A": 0.028}, "notes_on_the_results": {"warnings": ["PbS's bare levels, and so the dipole, are those of its partly filled plane, and may be far from a real surface's. So may the line-up, where the crystals hardly bond.", "Spin–orbit coupling may close or invert PbS's gap, so its edges may be out by a few tenths of an eV.", "The joined cell has rearranged, moving an atom of Pb in PbS by 1.8 Å, and another search could end elsewhere.", "The comparison with measurements had no search of the whole zone, and took every spin–orbit shift from r²SCAN, so it doesn't test how the edges of PbS are found here."]}, "run_times": ["structure search with the learned potential PET-MAD and D3 (244 atoms): 700 s on 16 vCPUs (AMD EPYC).", "r²SCAN+rVV10 potentials and edges of a bulk crystal in our DFT code, 2 runs (2 to 16 atoms): 5 to 15 s each on 16 vCPUs (AMD EPYC, Intel Xeon).", "HSE06 band edges of a bulk crystal in our DFT code, 2 runs (2 to 16 atoms): 8 to 21 s each on 16 vCPUs (AMD EPYC, Intel Xeon).", "r²SCAN+rVV10 relaxation of a slab in our DFT code, 5 runs (84 to 244 atoms): 103 to 1,298 s each on 16 vCPUs (Intel Xeon).", "r²SCAN+rVV10 single point of a slab in our DFT code, 5 runs (84 to 244 atoms): 103 to 839 s each on 16 vCPUs (Intel Xeon).", "HSE06 band edges of PbS, at listed points and over the zone, in our DFT code (2 atoms): 9 s on 16 vCPUs (AMD EPYC).", "HSE06 band edges of PbS over the zone, without and with spin–orbit coupling, each started from r²SCAN, in our DFT code (2 atoms): 54 s on 16 vCPUs (Intel Xeon).", "HSE06 band edges of MgTi₂O₅, at listed points and over the zone, in our DFT code (16 atoms): 19 s on 16 vCPUs (Intel Xeon)."]}